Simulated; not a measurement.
{"formula": "BaHf2F10", "space_group": "C2/c", "property": "elastic stiffness", "method": {"name": "r²SCAN, from the stresses under strains of about 1% with the atoms relaxed, at 0 K", "program": "dft", "known_error": "In our tests of r²SCAN on semiconductors and insulators without moments, the bulk modulus was typically 6% from the measured one (167 crystals), and the shear modulus 4%, mostly too high (57)."}, "notes": ["The constants are the independent ones, in Voigt's notation, with x along a and y in the plane of a and b.", "The first three moduli are a polycrystal's, as Hill's means of Reuss's and Voigt's bounds, and they give the sound speeds and the Debye temperature. The hydrostatic bulk modulus is a single crystal's, in the limit of zero pressure. The minimum conductivity is Cahill's estimate of what vibrations alone would carry in the same solid fully disordered, at high temperature, and isn't the crystal's.", "An elastically stable crystal can still have unstable vibrations.", "The values leave out spin–orbit coupling.", "The remaining notes are on the crystal's structure and ground state.", "The gap of a halide in r²SCAN is typically 25 to 35% too narrow, by our tests."], "caution": "Some of these results are doubtful; see the notes after them.", "values": {"bulk_modulus_GPa": 41.3, "shear_modulus_GPa": 17.4, "young_modulus_GPa": 45.7, "poisson_ratio": 0.32, "elastically_stable": true, "elastic_constants_GPa": {"C11": 56.1, "C12": 27.7, "C13": 44.5, "C22": 59.4, "C23": 29.1, "C33": 63.3, "C44": 12.4, "C55": 49.1, "C66": 19.8, "C15": -11.0, "C25": -4.7, "C35": -10.9, "C46": -7.0}, "density_g_per_cm3": 5.75, "hydrostatic_bulk_modulus_GPa": 40.2, "bulk_modulus_bounds_GPa": [40.2, 42.4], "shear_modulus_bounds_GPa": [13.3, 21.4], "universal_anisotropy_index": 3.1, "bulk_over_shear_modulus": 2.38, "young_moduli_along_x_y_z_GPa": [23.4, 43.9, 26.8], "linear_compressibilities_along_x_y_z_per_TPa": [9.56, 10.2, 5.12], "longitudinal_sound_speed_km_per_s": 3.35, "transverse_sound_speed_km_per_s": 1.74, "mean_sound_speed_km_per_s": 1.95, "debye_temperature_K": 234, "minimum_lattice_thermal_conductivity_W_per_m_K": 0.62}, "structure": {"cell": {"a": 6.039, "b": 15.633, "c": 8.733, "beta": 106.63}, "sites": [["Ba", "4e", 0, 0.0688, 0.25], ["Hf", "8f", 0.1879, 0.3439, 0.0978], ["F", "4e", 0, 0.2984, 0.25], ["F", "4e", 0, 0.7983, 0.25], ["F", "8f", 0.1117, 0.3597, 0.5625], ["F", "8f", 0.1492, 0.2071, 0.0698], ["F", "8f", 0.1943, 0.0563, -0.0003], ["F", "8f", 0.2401, 0.4319, 0.2667]], "relaxed_in": "r²SCAN", "starting_structure": "a guess, made by putting other elements into another crystal's structure, and relaxing or resizing it with learned potentials"}, "ground_state": {"method": "r²SCAN", "program": "dft", "energy_above_hull_meV_per_atom": 12, "magnetic_order": "none"}, "notes_on_the_results": {"notes": ["The crystal is so anisotropic that its polycrystal's shear modulus, and what follows from that, is only a rough guide."]}, "run_times": {"this_property": ["r²SCAN relaxation in a fixed cell for the elastic constants, 9 runs (26 atoms, 48 k-points): from 16 s (5 steps) to 70 s (6 steps) on 16 vCPUs, summing to 4.5 min."]}}